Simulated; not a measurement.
{"material": "amorphous Al₆₂Mg₁₇La₁₅Si₆ oxide", "family": "silicate, aluminate and oxynitride glasses", "design": {"Al": 62, "Mg": 17, "Sr": 0, "La": 15, "Y": 0, "Sc": 0, "Ta": 0, "Ti": 0, "nitrogen": 0}, "nominal_atomic_percent": {"Al": 25.36, "Mg": 6.95, "La": 6.13, "Si": 2.45, "O": 59.1}, "method": "One small cell of this glass, which a learned potential quenched from the melt. r²SCAN in the DFT code relaxed the atoms without spin, in a cell whose volume the potential had set, and HSE06 was run on the result. A gap lies between a cell's highest filled and lowest empty levels at Γ, so tail and defect states count. The formation energy is from the elements' crystals and O₂ and N₂ molecules, with no correction. The quench is many orders of magnitude faster than any real melt's, and the glass has no hydrogen or pores, so a deposited film may be denser or lighter. This composition may crystallise or unmix when it is really melted.", "check_against_measurements": "None of these values has been checked against measurements.", "atoms_in_the_cell": {"Al": 21, "La": 5, "Mg": 6, "O": 49, "Si": 2}, "shows_crystalline_order": false, "formation_energy_ev_per_atom": -3.176, "r2scan_gap_ev": 4.07, "hse06_gap_ev": 5.164, "relaxation": {"converged": true, "steps": 6, "energy_change_ev": -0.064, "largest_force_left_ev_per_angstrom": 0.041}, "structure_from_the_learned_potential": {"cubic_cell_side_angstrom": 10.185, "positions_angstrom": {"Al": [[0.94, 4.989, 6.892], [2.34, 2.548, 7.853], [0.169, 7.986, 4.595], [8.373, 6.726, 2.443], [9.48, 6.684, 9.538], [10.006, 9.113, 1.579], [4.356, 3.466, 0.104], [8.395, 7.173, 6.821], [9.274, 1.334, 0.457], [5.422, 8.006, 6.064], [8.974, 4.953, 4.456], [8.174, 1.626, 7.531], [8.903, 3.973, 1.451], [7.104, 10.075, 5.876], [1.416, 4.092, 3.897], [2.949, 6.366, 5.047], [1.914, 7.374, 0.004], [6.312, 1.838, 1.539], [6.794, 2.827, 4.322], [6.887, 4.547, 6.72], [5.297, 0.327, 3.838]], "La": [[9.693, 1.236, 3.981], [5.42, 5.395, 2.898], [0.507, 9.781, 7.674], [4.616, 0.782, 8.193], [2.841, 0.601, 1.313]], "Mg": [[6.794, 8.882, 1.258], [6.698, 5.918, 9.567], [1.421, 3.968, 0.924], [9.453, 3.885, 8.761], [3.94, 5.385, 7.987], [1.509, 6.698, 2.567]], "O": [[0.874, 3.334, 7.518], [5.707, 0.218, 2.123], [7.975, 4.991, 2.741], [8.47, 9.92, 0.948], [9.308, 7.432, 1.131], [7.192, 8.282, 6.12], [0.005, 5.636, 8.197], [6.667, 0.759, 7.371], [6.779, 7.381, 2.558], [3.402, 6.943, 9.288], [7.917, 3.347, 7.583], [3.603, 0.806, 3.854], [4.632, 6.815, 5.082], [5.872, 5.442, 7.819], [1.691, 2.423, 4.211], [5.906, 7.698, 10.092], [3.228, 1.936, 6.371], [9.8, 9.151, 3.398], [1.415, 0.223, 5.457], [8.816, 0.6, 6.178], [2.762, 5.209, 3.645], [8.496, 3.206, 4.502], [6.867, 1.048, 4.45], [5.976, 3.91, 5.37], [5.834, 2.931, 2.846], [1.664, 8.458, 1.447], [9.871, 7.982, 6.26], [5.385, 2.004, 0.043], [10.03, 3.056, 0.246], [0.617, 7.993, 9.198], [5.282, 4.862, 0.606], [1.839, 7.535, 4.383], [8.518, 5.16, 0.099], [4.815, 8.429, 7.679], [0.484, 0.698, 1.481], [8.09, 5.645, 5.916], [5.311, 9.594, 5.322], [3.983, 9.426, 9.914], [0.244, 4.089, 2.584], [8.031, 2.327, 1.455], [3.019, 2.941, 1.121], [2.556, 5.64, 6.609], [8.117, 7.179, 8.534], [9.175, 1.13, 8.857], [0.439, 4.756, 5.211], [9.556, 6.603, 3.764], [1.52, 5.87, 0.775], [3.597, 3.53, 8.649], [2.229, 1.026, 8.712]], "Si": [[2.554, 1.287, 5.023], [4.596, 8.065, 9.264]]}}, "structure_relaxed_by_dft": {"cubic_cell_side_angstrom": 10.185, "positions_angstrom": {"Al": [[0.94, 4.99, 6.897], [2.335, 2.552, 7.869], [0.165, 7.989, 4.594], [8.369, 6.718, 2.436], [9.475, 6.686, 9.539], [10.006, 9.112, 1.572], [4.352, 3.469, 0.12], [8.393, 7.168, 6.817], [9.276, 1.34, 0.457], [5.419, 8.001, 6.053], [8.981, 4.948, 4.453], [8.178, 1.634, 7.525], [8.896, 3.972, 1.445], [7.112, 10.071, 5.872], [1.426, 4.102, 3.898], [2.937, 6.373, 5.044], [1.905, 7.362, 0.006], [6.316, 1.83, 1.546], [6.805, 2.82, 4.324], [6.875, 4.544, 6.712], [5.304, 0.337, 3.841]], "La": [[9.729, 1.247, 3.996], [5.425, 5.373, 2.905], [0.484, 9.782, 7.69], [4.629, 0.782, 8.184], [2.825, 0.61, 1.287]], "Mg": [[6.807, 8.863, 1.244], [6.7, 5.927, 9.56], [1.422, 3.961, 0.926], [9.447, 3.887, 8.759], [3.945, 5.394, 7.984], [1.461, 6.696, 2.568]], "O": [[0.873, 3.327, 7.503], [5.716, 0.205, 2.126], [7.975, 4.982, 2.743], [8.474, 9.919, 0.929], [9.305, 7.433, 1.133], [7.189, 8.278, 6.109], [0.011, 5.63, 8.205], [6.665, 0.785, 7.34], [6.776, 7.371, 2.563], [3.406, 6.942, 9.295], [7.909, 3.352, 7.583], [3.613, 0.818, 3.867], [4.625, 6.812, 5.074], [5.87, 5.444, 7.814], [1.713, 2.435, 4.228], [5.895, 7.694, 10.087], [3.252, 1.941, 6.389], [9.796, 9.162, 3.398], [1.433, 0.242, 5.467], [8.83, 0.587, 6.183], [2.751, 5.235, 3.627], [8.505, 3.196, 4.514], [6.879, 1.039, 4.444], [5.973, 3.91, 5.354], [5.835, 2.92, 2.851], [1.662, 8.445, 1.447], [9.873, 7.968, 6.259], [5.373, 1.998, 0.054], [10.026, 3.061, 0.247], [0.607, 8.005, 9.209], [5.278, 4.863, 0.619], [1.835, 7.55, 4.379], [8.505, 5.16, 0.091], [4.804, 8.42, 7.673], [0.491, 0.695, 1.471], [8.077, 5.641, 5.907], [5.311, 9.598, 5.323], [3.98, 9.437, 9.897], [0.247, 4.068, 2.592], [8.033, 2.319, 1.459], [3.017, 2.933, 1.135], [2.56, 5.64, 6.608], [8.116, 7.181, 8.529], [9.178, 1.136, 8.851], [0.444, 4.764, 5.211], [9.57, 6.598, 3.748], [1.521, 5.86, 0.781], [3.588, 3.546, 8.668], [2.223, 1.03, 8.735]], "Si": [[2.575, 1.305, 5.043], [4.586, 8.07, 9.267]]}}, "run_times": ["a learned potential's quench at 7 K/ps in LAMMPS, 4 melts to a run, 4 runs (399 to 401 atoms): 4,448 to 5,209 s each on 4 vCPUs (AMD EPYC).", "a learned potential's quench of 6 small cells in LAMMPS (83 atoms): 197 s on 4 vCPUs (AMD EPYC).", "r²SCAN relaxation, 6 runs (81 to 83 atoms): 19 to 44 s each on 16 vCPUs (AMD EPYC, Intel Xeon).", "r²SCAN single point, 6 runs (81 to 83 atoms): 6 to 12 s each on 16 vCPUs (AMD EPYC, Intel Xeon).", "HSE06 single point, 6 runs (81 to 83 atoms): 13 to 32 s each on 16 vCPUs (AMD EPYC, Intel Xeon)."]}